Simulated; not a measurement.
{"series": "Core-level shifts of the host's atoms around an interstitial guest in bixbyite In₂O₃", "what_changes": "the guest and the charge, and with them at times the shape or the kind of site", "about": "These values are gathered from the members' own records, and the series may have further members that aren't given here. A pair of members is compared in the methods that have both. The methods disagree on it if two put it in opposite orders, each by more than any stated margin, and it's otherwise too close to tell if one is within that margin. Signs are counted likewise. A percentage is null where the mean size is within the margin. Agreement between methods doesn't show that they're right.", "quantities": [{"quantity": "the In 3d shift of the defect's own In, or else of the one whose bonds it changes most, or if our count of bonds finds none, of the one within 5.5 Å that has the largest initial-state shift, against its own site in the perfect crystal (or, if it's on none, the mean of the sites), in eV", "methods_and_checks": ["Each is a ΔSCF shift in VASP, with a whole core hole, on r²SCAN's structure in a cell of 160 sites, and is positive for a higher binding energy. A small v is a vacancy. This method missed its lab check: r²SCAN's shifts of hosts' atoms were a mean 56% off those measured for the same bonds at surfaces, at interfaces and in films, mostly too large at charged defects and too small at neutral ones, and its shifts of guests were 89% off. That of Si–H in silicon had the wrong sign, and no metal's line was checked."], "members": [{"member": "F_i(-1)", "note": "The In is on or near a site of its own, 2.2 Å from the nearest part of the defect, and has 6 O at 2.15 to 2.32 Å and 1 F at 2.23 Å.", "r²SCAN": -0.33, "HSE06": -0.35, "PBEsol": -0.34}, {"member": "H_i(+1)", "note": "The In is on or near a site of its own, 3.7 Å from the nearest part of the defect, and has 6 O at 2.08 to 2.68 Å.", "r²SCAN": 0.64, "HSE06": 0.66, "PBEsol": 0.61}, {"member": "N_i(+3)", "note": "The In is on or near a site of its own, 2.8 Å from the nearest part of the defect, and has 6 O at 2.08 to 2.43 Å.", "r²SCAN": 1.33, "HSE06": 1.37, "PBEsol": 1.27}], "agreement": {"margin": 0.1, "all methods": {"on_each_member's_sign": {"agree": 3, "disagree": 0}, "on_each_pair's_order": {"agree": 3, "disagree": 0}}, "HSE06 against r²SCAN": {"on_each_member's_sign": {"agree": 3, "disagree": 0}, "on_each_pair's_order": {"agree": 3, "disagree": 0}, "mean_difference": 0.0133, "mean_absolute_difference_as_percent_of_the_mean_size": 3.5, "mean_absolute_difference_in_changes_between_members_as_percent_of_their_mean_size": 3.6}, "PBEsol against r²SCAN": {"on_each_member's_sign": {"agree": 3, "disagree": 0}, "on_each_pair's_order": {"agree": 3, "disagree": 0}, "mean_difference": -0.0333, "mean_absolute_difference_as_percent_of_the_mean_size": 4.3, "mean_absolute_difference_in_changes_between_members_as_percent_of_their_mean_size": 3.0}}}, {"quantity": "the O 1s shift of any O that is bonded to H, or else of the defect's own O, or else of the one whose bonds it changes most, or if our count of bonds finds none, of the one within 5.5 Å that has the largest initial-state shift, against its own site in the perfect crystal (or, if it's on none, the mean of the sites), in eV", "methods_and_checks": ["Each is a ΔSCF shift in VASP, with a whole core hole, on r²SCAN's structure in a cell of 160 sites, and is positive for a higher binding energy. A small v is a vacancy. This method missed its lab check: r²SCAN's shifts of hosts' atoms were a mean 56% off those measured for the same bonds at surfaces, at interfaces and in films, mostly too large at charged defects and too small at neutral ones, and its shifts of guests were 89% off. That of Si–H in silicon had the wrong sign, and no metal's line was checked."], "members": [{"member": "F_i(-1)", "note": "The O is on or near a site of its own, 2.4 Å from the nearest part of the defect, and has 4 In at 2.09 to 2.32 Å and 1 F at 2.45 Å. It was chosen for its initial-state shift.", "r²SCAN": -0.69, "HSE06": -0.7, "PBEsol": -0.64}, {"member": "H_i(+1)", "note": "The O is on or near a site of its own, 1.0 Å from the nearest part of the defect, and has 1 H at 0.99 Å, 4 In at 2.24 to 2.68 Å and 1 O at 2.60 Å.", "r²SCAN": 2.25, "HSE06": 2.27, "PBEsol": 2.02}], "agreement": {"margin": 0.1, "all methods": {"on_each_member's_sign": {"agree": 2, "disagree": 0}, "on_each_pair's_order": {"agree": 1, "disagree": 0}}, "HSE06 against r²SCAN": {"on_each_member's_sign": {"agree": 2, "disagree": 0}, "on_each_pair's_order": {"agree": 1, "disagree": 0}, "mean_difference": 0.005, "mean_absolute_difference_as_percent_of_the_mean_size": 1.0, "mean_absolute_difference_in_changes_between_members_as_percent_of_their_mean_size": 1.0}, "PBEsol against r²SCAN": {"on_each_member's_sign": {"agree": 2, "disagree": 0}, "on_each_pair's_order": {"agree": 1, "disagree": 0}, "mean_difference": -0.09, "mean_absolute_difference_as_percent_of_the_mean_size": 9.5, "mean_absolute_difference_in_changes_between_members_as_percent_of_their_mean_size": 9.5}}}]}